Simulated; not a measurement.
{"formula": "Y5CuBi3", "space_group": "P-62m", "property": "orbital make-up of the electronic states", "method": {"name": "r²SCAN+rVV10, with Löwdin's projections of the states", "program": "our DFT code", "known_error": "In our tests on 61 crystals, our DFT code and VASP agreed within 0.05 eV on a centre and 1 point on a share nine times in ten, but another choice of orbitals often changes a share by 10 to 60% of itself, and typically moves a centre by 0.1 eV, or by 0.3 for an early metal's d and 0.7 for a metal's p."}, "notes": ["Our DFT code projects the states on free atoms' orbitals, made orthogonal by Löwdin's method, and our own script averages over energy, so counts and shares are approximate.", "A shell's centre is the mean energy of the middle 80% of its filled states, over all its element's atoms, and its marks are the means around their 10% and 90% points. Its count includes its share of the bonds, so a formally empty shell has one too.", "Energies are from the Fermi level, and states are counted down to −12 eV, or −17 for Y 4d, Bi 6s and Bi 6p. A shell may have gaps between its marks, so its centre is a mean and needn't be a level. Weight in a distant band can pull a mark far out, and the centre too.", "Densities of states are of both spins, and are converged to about 5%, except beside narrow peaks and in dips. Those at the Fermi level are averaged over about 0.1 eV, so beside a steep edge they take in its tail.", "The rest of the states lies in shells that aren't named, such as most elements' outer s, or in no orbital, as between the atoms. Most metals' empty p shells aren't projected on, so their neighbours' counts and shares take in part of that weight.", "The d shell of Y is wide enough to take in part of the neighbours' states, so its weight in the filled states and at the Fermi level can be too high.", "These states are calculated without spin–orbit coupling, which would split Bi 6p.", "The remaining notes are on the crystal's structure and ground state.", "r²SCAN+rVV10 can give a metal moments that are too large, or that the real one lacks, and can choose the wrong order."], "structure": {"cell": {"a": 9.247, "c": 6.425}, "sites": [["Y", "3f", 0.2437, 0, 0], ["Y", "3g", 0.7376, 0, 0.5], ["Y", "4h", "1/3", "2/3", 0.2506], ["Cu", "2e", 0, 0, 0.2862], ["Bi", "3f", 0.6089, 0, 0], ["Bi", "3g", 0.3834, 0, 0.5]], "relaxed_in": "r²SCAN+rVV10", "starting_structure": "a guess, made by putting other elements into another crystal's structure, and relaxing or resizing it with learned potentials"}, "values": {"filled_shells": {"Y 4d": {"electrons_per_atom": 2.2, "centre_eV": -2.04, "lower_mark_eV": null, "upper_mark_eV": -0.2}, "Cu 3d": {"electrons_per_atom": 9.7, "centre_eV": -3.37, "lower_mark_eV": -3.8, "upper_mark_eV": -2.7}, "Bi 6s": {"electrons_per_atom": 1.6, "centre_eV": -11.48, "lower_mark_eV": -11.9, "upper_mark_eV": -10.2}, "Bi 6p": {"electrons_per_atom": 3.7, "centre_eV": -3.1, "lower_mark_eV": -4.6, "upper_mark_eV": -1.8}}, "states_at_the_fermi_level_per_eV_per_atom": 0.71, "mean_states_per_eV_per_atom_in_ranges_from_the_fermi_level": {"−1.5 to 0 eV": 0.4, "−0.3 to 0 eV": 0.68, "0 to 0.3 eV": 0.82, "0 to 1.5 eV": 0.69}, "shares_at_the_fermi_level_percent": {"Y 4d": 83, "Bi 6p": 4, "Cu 3d": 1, "Bi 6s": 1, "the rest": 11}, "states_at_the_fermi_level_per_eV_per_atom_of_its_element": {"Y 4d": 1.06, "Cu 3d": 0.082, "Bi 6s": 0.013, "Bi 6p": 0.09}}, "ground_state": {"method": "r²SCAN+rVV10", "program": "our DFT code", "energy_above_hull_meV_per_atom": 38, "magnetic_order": "ferromagnetic"}, "notes_on_the_results": {"notes": ["Part of Y 4d lies far down, among the s bands, which pull its lower mark down to −6.2 eV, so that isn't given as a value.", "Within 1.5 eV of the Fermi level the density of states, per eV and atom and averaged over about 0.1 eV, is highest (0.92) at +0.30 eV. Within 1.5 eV of the Fermi level it is lowest (0.085) at −1.30 eV."]}, "run_times": {"this_property": ["Our DFT code, r²SCAN+rVV10 single point with density of states (18 atoms, 150 k-points, 640-point k-mesh for the density of states, spin-polarised): 2.2 min on 16 vCPUs (AMD EPYC)."]}}